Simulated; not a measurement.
{"formula": "Y10Mg3Ru", "space_group": "P6_3/mmc", "property": "Bader charges", "method": {"name": "r²SCAN, with Bader's analysis of the density", "program": "our DFT code", "known_error": "In our tests on over 100 crystals, our DFT code's and VASP's mean charges of an element differed by 0.01 e in the median, and by about 0.3 e at most, in perchlorates, where our DFT code's match a calculation with all the electrons."}, "notes": ["Sites are numbered by element in the order of the structure's list, and are given only where an element's atoms differ by 0.05 e or more.", "A Bader charge is not an oxidation state: in a salt it's usually smaller, and in an alloy it also counts how the atoms share the space.", "Our own script averages the atoms' charges, and gives any maximum of the density on a bond between two like atoms of a non-metal or metalloid to those atoms.", "Electrons between the atoms, as in an electride, count as an atom's unless the density has a maximum there."], "caution": "Some of these results are doubtful; see the notes after them.", "values": {"mean_charges_e": {"Y": 0.75, "Mg": null, "Ru": -3.28}, "charges_of_unlike_sites_e": {"Y1": 0.26, "Y2": 0.44, "Y3": 0.99}, "mean_basin_volumes_Å3": {"Y": 26.4, "Mg": 31.1, "Ru": 40.5}, "electrons_outside_the_atoms_per_formula_unit": null}, "structure": {"cell": {"a": 9.752, "c": 10.009}, "sites": [["Y", "2a", 0, 0, 0], ["Y", "6h", 0.5416, 0.0832, 0.25], ["Y", "12k", 0.2116, 0.4232, 0.0607], ["Mg", "6h", 0.8882, 0.7764, 0.25], ["Ru", "2c", "1/3", "2/3", 0.25]], "relaxed_in": "r²SCAN", "starting_structure": "a guess, made by putting other elements into another crystal's structure, and relaxing or resizing it with learned potentials"}, "ground_state": {"method": "r²SCAN", "program": "our DFT code", "energy_above_hull_meV_per_atom": 18, "magnetic_order": "antiferromagnetic"}, "notes_on_the_results": {"notes": ["The density has maxima away from the nuclei, whose 1.40 electrons per formula unit belong to no atom.", "Some are so faint that a small change of the density could remove them. Mg has −0.94 e with them and about −1.20 without, so its charge is not settled.", "The basins leave out 3% of the cell, where the density is under 0.001 electrons per bohr³ or belongs to no atom.", "The remaining notes are on the crystal's structure and ground state.", "DFT often gives a metal weak moments that the real one lacks, so this one's may not be real."]}, "run_times": {"this_property": ["Our DFT code, r²SCAN single point with Bader charges, 2 runs (56 atoms, 90 k-points, spin-polarised): 32 to 59 min each on 16 vCPUs (Intel Xeon)."]}}